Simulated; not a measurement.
{"material": "P4₂/mnm FeGa₃(001) on Imma SiB₃(100)", "family": "junctions of semiconductors and insulators", "design": {"substrate": "SiB3", "film": "FeGa3", "fit": 1}, "method": "One abrupt interface between two stoichiometric slabs in vacuum, at 0 K, with the film strained to the substrate. Indices are on the axes of each space group's standard setting. Each crystal was relaxed beforehand in r²SCAN+rVV10 in VASP. The learned potential PET-MAD ranked its faces and endings, and with D3 chose the arrangement, and but for magnetic metals and some other magnets set the film's thinning and inner displacements and each slab's far face, which DFT holds as they are. r²SCAN+rVV10 in our DFT code (PAW, 480 eV, dipole correction) relaxed up to 6 Å on each side of the interface, and the same atoms of each slab alone, for up to three pairs of endings. The values are those of the pair whose joined cell has the lowest energy in that DFT, once their unlike far faces are allowed for. The joined cells have the same atoms, and what one far face costs more than another is taken from single points of the same method, on slabs as wide as one repeat of the ending, which have those far faces, as the potential relaxed them, under the same top. Band edges are those of the unstrained bulk crystals in HSE06, plus any spin–orbit shift, lined up by the atoms' potentials in each slab's middle, and followed to the interface along any field there. The spin–orbit shifts of FeGa₃ are from r²SCAN in VASP.", "check_against_measurements": {"summary": "The valence offsets were compared with published measurements on 103 pairs, whatever face was measured, and the conduction offsets on 40, many of them derived from measured gaps. They were 0.91 and 0.93 eV off (root mean square). Half of the valence offsets were within 0.38 eV, but 19 missed by over 1 eV, and the worst by 3.9 eV. Sorted afterwards, those with a face that is said to be made neutral by a partly filled plane, or with a warning of a field, did no better than predicting no change, and those with a gap of over 6 eV were about 1.2 eV off. The work and the dipole are unchecked. About a fifth of the library was added after this comparison: most of its magnets, ordered alloys and semimetals, every crystal of over 24 atoms, and those with Pr, Nd or a noble gas.", "properties": {"valence offset": {"bar": "missed, with a mean error in a change of 0.92 eV, against a bar of 0.35 and 1.76 for predicting no change", "least_change_taken_as_resolved": "0.95 eV"}, "conduction offset": {"bar": "missed, with a mean error in a change of 0.70 eV, against a bar of 0.35 and 1.42 for predicting no change", "least_change_taken_as_resolved": "0.95 eV"}}}, "known_limit": "Our DFT code often warns that a k-mesh, which is shifted off Γ, lacks the crystal's symmetry. For 107 bulk crystals with that warning, the HSE06 gaps were within 0.1 eV of VASP's. Its effect on the slabs is untested.", "warnings": ["Only those faces of SiB₃ that have small cells were tried, so it may have one of lower energy.", "Nothing tests how far the two crystals would react in time, or whether this interface could be grown. Other faces, endings or oxygen contents can give very different values."], "caution": "Some of these results are doubtful; see the notes after them.", "substrate": {"formula": "SiB3", "space_group": "Imma", "lattice_lengths_A": [8.352, 12.542, 6.2], "face": "(100)", "cells_in_the_ending": 1, "outer_planes_before_relaxing": "Si, Si at 0.3 Å, B₄ at 0.8 Å, B₄ at 1.3 Å (the cut goes through a plane of Si₂, and leaves it partly filled, with Si)", "on_the_relaxed_bare_face": "each element's outermost atom lies at a depth of 0.0 Å for Si and 0.9 Å for B", "hse06_gap_eV": 2.15, "r2scan_rvv10_gap_without_spin_orbit_coupling_eV": 1.53, "spin_orbit_coupling_included": false, "bare_ionisation_energy_eV": 6.03, "bare_electron_affinity_eV": 3.88}, "film": {"formula": "FeGa3", "space_group": "P4_2/mnm", "lattice_lengths_A": [6.168, 6.168, 6.461], "face": "(001)", "cells_in_the_ending": 1, "outer_planes_before_relaxing": "Ga₂, Fe₂Ga₂ at 1.7 Å (the cut goes through a plane of Ga₄, and leaves it partly filled, with Ga₂)", "on_the_relaxed_bare_face": "each element's outermost atom lies at a depth of 0.0 Å for Ga and 1.3 Å for Fe", "note": "The lattice lengths are the unstrained crystal's, and the bare levels the strained film's.", "hse06_gap_eV": 0.9, "r2scan_rvv10_gap_without_spin_orbit_coupling_eV": 0.58, "spin_orbit_coupling_included": true, "bare_ionisation_energy_eV": 4.7, "bare_electron_affinity_eV": 3.8}, "fit": "2 cells of FeGa₃(001) on 1 of SiB₃(100), with [100] along [001], in 77.8 Å² and 304 atoms; the film is strained by +1.7% and +0.5% in the plane and −1.1% along its normal", "values": {"valence_offset_eV": 0.73, "conduction_offset_eV": -0.52, "work_of_separation_J_per_m2": 2.83, "shortest_distance_across_A": 2.02, "interface_dipole_eV": -0.6, "alignment": "straddling (type I), with the lower conduction edge in FeGa₃ and the higher valence edge in FeGa₃"}, "standard_errors": {}, "definitions": {"valence_offset_eV": "The film's valence edge less the substrate's.", "conduction_offset_eV": "The film's conduction edge less the substrate's.", "work_of_separation_J_per_m2": "The energy to part the interface into two relaxed slabs, with the film still strained.", "shortest_distance_across_A": "The shortest distance between an atom of the substrate and one of the film.", "interface_dipole_eV": "How far joining raises the film's levels against the substrate's, from where a common vacuum level puts them."}, "search": ["the learned potential PET-MAD, with D3's dispersion, relaxed 40 placings of 4 pairs of endings, and has a work of separation of 2.83 J/m² for this one", "SiB₃ ends, before relaxing and in one cell of its face, in Si, Si at 0.3 Å, B₄ at 0.8 Å, B₄ at 1.3 Å (the cut goes through a plane of Si₂, and leaves it partly filled, with Si)", "FeGa₃ ends, before relaxing and in one cell of its face, in Ga₂, Fe₂Ga₂ at 1.7 Å (the cut goes through a plane of Ga₄, and leaves it partly filled, with Ga₂)"], "other_endings": ["in the same DFT with SiB₃ ending in Si₂, B₄ at 0.5 Å, B₄ at 1.0 Å, Si₄B₈ at 1.9 Å, which ranks 0.13 J/m² behind: valence offset +0.59 eV, conduction offset −0.66 eV, dipole −1.14 eV and work of separation 2.87 J/m², with a bare ionisation energy of 6.43 eV for SiB₃ and Ga–B nearest across (its joined cell's furthest atom, of Si, moved 0.68 Å; less sure, for a field in a slab, next to no gap in the joined cell and states deep in a bare slab's gap)", "in the same DFT with SiB₃ ending in Si₂, B₄ at 0.5 Å, B₄ at 1.0 Å, Si₄B₈ at 1.9 Å and FeGa₃ ending in another arrangement of the same planes, which ranks 0.20 J/m² behind: valence offset +1.15 eV, conduction offset −0.10 eV, dipole −0.50 eV and work of separation 2.98 J/m², with a bare ionisation energy of 6.43 eV for SiB₃, a bare ionisation energy of 4.78 eV for FeGa₃ and Ga–B nearest across (its joined cell's furthest atom, of Ga, moved 1.29 Å; less sure, for next to no gap in the joined cell, states deep in a bare slab's gap and a rearranged joined cell)"], "bonding": "shortest distance across 2.02 Å (Ga–B, the film's atom first); contacts within 1.17 times their covalent radii and 0.7 Å of both atoms' shortest: Ga–B 7.7 per nm² at 2.02–2.19 Å, Fe–Si 3.9 per nm² at 2.23–2.32 Å, Ga–Si 3.9 per nm² at 2.55–2.70 Å", "structure": {"cell_A": [[6.2, 0.0, 0.0], [0.0, 12.542, 0.0], [0.0, 0.0, 61.44]], "symbols": "Si Si B B B B B B B B Si Si Si Si B B B B B B B B B B B B B B B B Si Si Si Si B B B B B B B B Si Si Si Si B B B B B B B B B B B B B B B B Si Si Si Si B B B B B B B B Si Si Si Si B B B B B B B B B B B B B B B B Si Si Si Si B B B B B B B B Si Si Si Si B B B B B B B B B B B B B B B B Si Si Si Si B B B B B B B B Si Si Si Si B B B B B B B B B B B B B B B B Si Si Si Si B B B B B B B B Si Si Si Si B B B B B B B B B B B B B B B B Si Si Ga Ga Fe Fe Ga Ga Ga Ga Ga Ga Fe Fe Ga Ga Ga Ga Ga Ga Fe Fe Ga Ga Ga Ga Ga Ga Fe Fe Ga Ga Ga Ga Ga Ga Fe Fe Ga Ga Ga Ga Ga Ga Fe Fe Ga Ga Ga Ga Ga Ga Fe Fe Ga Ga Ga Ga Ga Ga Fe Fe Ga Ga Ga Ga Ga Ga Fe Fe Ga Ga Ga Ga Ga Ga Fe Fe Ga Ga Ga Ga Ga Ga Fe Fe Ga Ga Ga Ga Ga Ga Fe Fe Ga Ga Ga Ga Ga Ga Fe Fe Ga Ga Ga Ga Ga Ga Fe Fe Ga Ga Ga Ga", "substrate_atoms": 192, "positions_from_the_learned_potential_A": [[3.21, 9.41, 6.79], [5.44, 9.4, 7.33], [0.76, 6.2, 7.71], [5.36, 0.11, 7.76], [5.36, 6.15, 7.76], [0.77, 0.06, 7.71], [6.12, 7.67, 8.08], [0.01, 1.44, 8.23], [0.01, 4.82, 8.23], [6.13, 11.13, 8.08], [3.09, 4.23, 9.06], [3.09, 8.17, 8.82], [3.09, 2.03, 9.05], [3.09, 10.62, 8.86], [1.45, 5.33, 9.02], [4.72, 7.08, 9.05], [1.45, 0.93, 9.02], [4.72, 11.73, 9.05], [4.76, 5.24, 9.07], [1.4, 7.18, 8.98], [4.76, 1.02, 9.07], [1.4, 11.62, 8.98], [0.02, 4.8, 9.99], [6.17, 11.15, 9.92], [6.17, 7.66, 9.92], [0.02, 1.46, 9.99], [5.24, 6.22, 10.49], [0.97, 12.53, 10.47], [0.97, 6.28, 10.47], [5.25, 0.05, 10.5], [0.42, 3.13, 11.04], [5.81, 9.4, 10.94], [2.73, 3.13, 11.31], [3.49, 9.41, 11.2], [4.06, 0.02, 11.74], [2.14, 6.29, 11.73], [2.14, 12.52, 11.73], [4.06, 6.25, 11.74], [3.08, 1.41, 12.29], [3.12, 7.69, 12.26], [3.12, 11.12, 12.27], [3.08, 4.86, 12.29], [0.02, 10.6, 13.19], [6.18, 1.94, 13.19], [0.02, 8.21, 13.19], [6.18, 4.33, 13.19], [4.52, 11.67, 13.19], [1.68, 0.87, 13.19], [4.52, 7.14, 13.19], [1.68, 5.4, 13.19], [1.71, 11.61, 13.19], [4.49, 0.93, 13.19], [1.71, 7.21, 13.19], [4.49, 5.34, 13.19], [3.12, 11.13, 14.12], [3.08, 4.86, 14.12], [3.08, 1.41, 14.12], [3.12, 7.69, 14.12], [2.14, 12.52, 14.66], [4.06, 6.25, 14.66], [4.06, 0.02, 14.66], [2.14, 6.29, 14.66], [3.49, 9.41, 15.13], [2.71, 3.14, 15.13], [5.81, 9.41, 15.43], [0.39, 3.14, 15.43], [0.96, 6.29, 15.91], [5.24, 0.02, 15.91], [5.24, 6.25, 15.91], [0.96, 12.52, 15.91], [6.18, 7.69, 16.44], [0.02, 1.41, 16.44], [0.02, 4.86, 16.44], [6.18, 11.13, 16.44], [3.12, 4.33, 17.37], [3.08, 8.21, 17.37], [3.12, 1.94, 17.37], [3.08, 10.6, 17.37], [1.42, 5.4, 17.37], [4.78, 7.14, 17.37], [1.42, 0.87, 17.37], [4.78, 11.67, 17.37], [4.81, 5.34, 17.37], [1.39, 7.21, 17.37], [4.81, 0.93, 17.37], [1.39, 11.61, 17.37], [0.02, 4.86, 18.3], [6.18, 11.13, 18.3], [6.18, 7.69, 18.3], [0.02, 1.41, 18.3], [5.24, 6.25, 18.83], [0.96, 12.52, 18.83], [0.96, 6.29, 18.83], [5.24, 0.02, 18.83], [0.39, 3.14, 19.31], [5.81, 9.41, 19.31], [2.71, 3.14, 19.61], [3.49, 9.41, 19.61], [4.06, 0.02, 20.08], [2.14, 6.29, 20.08], [2.14, 12.52, 20.08], [4.06, 6.25, 20.08], [3.08, 1.41, 20.62], [3.12, 7.69, 20.62], [3.12, 11.13, 20.62], [3.08, 4.86, 20.62], [0.02, 10.6, 21.55], [6.18, 1.94, 21.55], [0.02, 8.21, 21.55], [6.18, 4.33, 21.55], [4.52, 11.67, 21.55], [1.68, 0.87, 21.55], [4.52, 7.14, 21.55], [1.68, 5.4, 21.55], [1.71, 11.61, 21.55], [4.49, 0.93, 21.55], [1.71, 7.21, 21.55], [4.49, 5.34, 21.55], [3.12, 11.13, 22.47], [3.08, 4.86, 22.47], [3.08, 1.41, 22.47], [3.12, 7.69, 22.47], [2.14, 12.52, 23.01], [4.06, 6.25, 23.01], [4.06, 0.02, 23.01], [2.14, 6.29, 23.01], [3.49, 9.41, 23.48], [2.71, 3.14, 23.48], [5.81, 9.41, 23.79], [0.39, 3.14, 23.79], [0.96, 6.29, 24.26], [5.24, 0.02, 24.26], [5.24, 6.25, 24.26], [0.96, 12.52, 24.26], [6.18, 7.69, 24.8], [0.02, 1.41, 24.8], [0.02, 4.86, 24.8], [6.18, 11.13, 24.8], [3.12, 4.33, 25.72], [3.08, 8.21, 25.72], [3.12, 1.94, 25.72], [3.08, 10.6, 25.72], [1.42, 5.4, 25.72], [4.78, 7.14, 25.72], [1.42, 0.87, 25.72], [4.78, 11.67, 25.72], [4.81, 5.34, 25.72], [1.39, 7.21, 25.72], [4.81, 0.93, 25.72], [1.39, 11.61, 25.72], [0.01, 4.86, 26.65], [6.18, 11.13, 26.63], [6.18, 7.68, 26.64], [0.02, 1.41, 26.62], [5.24, 6.25, 27.2], [0.96, 12.52, 27.17], [0.97, 6.29, 27.2], [5.24, 0.02, 27.17], [0.39, 3.13, 27.6], [5.82, 9.41, 27.64], [2.7, 3.18, 27.94], [3.51, 9.4, 27.97], [4.05, 0.04, 28.41], [2.13, 6.3, 28.48], [2.14, 12.53, 28.41], [4.09, 6.26, 28.49], [3.05, 1.44, 28.91], [3.14, 7.69, 29.03], [3.13, 11.15, 28.96], [3.08, 4.88, 29.01], [0.02, 10.57, 29.87], [6.17, 2.04, 29.72], [0.02, 8.3, 29.94], [0.01, 4.32, 30.3], [4.55, 11.72, 29.89], [1.62, 0.91, 29.84], [4.55, 7.17, 29.98], [1.66, 5.42, 29.95], [1.7, 11.62, 29.87], [4.48, 0.99, 29.83], [1.71, 7.24, 29.95], [4.52, 5.36, 29.98], [3.15, 11.17, 30.76], [3.07, 4.88, 30.79], [3.03, 1.52, 30.71], [3.15, 7.72, 30.84], [2.21, 0.0, 31.25], [3.96, 6.26, 31.39], [3.93, 0.1, 31.24], [2.24, 6.31, 31.36], [3.19, 3.24, 31.86], [6.07, 3.54, 32.7], [3.24, 11.47, 54.53], [4.17, 1.37, 54.65], [4.15, 9.68, 53.37], [6.06, 1.47, 53.23], [5.62, 11.71, 53.5], [1.96, 2.46, 53.55], [6.12, 9.67, 51.84], [4.18, 1.42, 51.78], [3.0, 10.83, 51.67], [1.13, 0.28, 51.68], [3.02, 0.27, 50.13], [1.08, 10.84, 50.13], [5.15, 11.81, 50.18], [2.04, 2.42, 50.16], [1.09, 0.24, 48.63], [3.0, 10.86, 48.62], [4.19, 1.45, 48.46], [6.11, 9.65, 48.45], [4.17, 9.68, 46.94], [6.12, 1.42, 46.94], [5.15, 11.82, 46.94], [2.05, 2.4, 46.94], [6.11, 9.65, 45.43], [4.19, 1.45, 45.42], [3.0, 10.86, 45.26], [1.08, 0.25, 45.25], [3.02, 0.27, 43.74], [1.07, 10.83, 43.74], [5.15, 11.82, 43.74], [2.05, 2.42, 43.74], [1.09, 0.24, 42.23], [3.0, 10.86, 42.22], [4.19, 1.45, 42.06], [6.11, 9.65, 42.06], [4.17, 9.68, 40.54], [6.12, 1.42, 40.55], [5.15, 11.82, 40.54], [2.05, 2.4, 40.55], [6.11, 9.65, 39.03], [4.19, 1.45, 39.02], [3.0, 10.86, 38.87], [1.08, 0.25, 38.86], [3.03, 0.28, 37.35], [1.09, 10.83, 37.38], [5.15, 11.83, 37.36], [2.03, 2.45, 37.27], [1.09, 0.25, 35.91], [3.02, 10.85, 35.8], [4.15, 1.48, 35.66], [6.1, 9.65, 35.79], [4.23, 9.48, 34.23], [6.17, 1.5, 34.32], [5.11, 11.63, 34.09], [1.93, 2.72, 34.08], [4.56, 1.23, 32.77], [1.15, 0.3, 32.91], [3.24, 5.2, 54.53], [4.17, 7.64, 54.65], [4.15, 3.41, 53.37], [6.06, 7.75, 53.23], [5.62, 5.44, 53.5], [1.96, 8.73, 53.55], [6.12, 3.4, 51.84], [4.18, 7.69, 51.78], [3.0, 4.56, 51.67], [1.13, 6.55, 51.68], [3.02, 6.54, 50.13], [1.08, 4.57, 50.13], [5.15, 5.54, 50.18], [2.04, 8.69, 50.16], [1.09, 6.51, 48.63], [3.0, 4.59, 48.62], [4.19, 7.72, 48.46], [6.11, 3.38, 48.45], [4.17, 3.4, 46.94], [6.12, 7.69, 46.94], [5.15, 5.55, 46.94], [2.05, 8.67, 46.94], [6.11, 3.37, 45.43], [4.19, 7.72, 45.42], [3.0, 4.59, 45.26], [1.08, 6.52, 45.25], [3.02, 6.54, 43.74], [1.07, 4.56, 43.74], [5.15, 5.55, 43.74], [2.05, 8.69, 43.74], [1.09, 6.51, 42.23], [3.0, 4.59, 42.22], [4.19, 7.72, 42.06], [6.11, 3.38, 42.06], [4.17, 3.4, 40.54], [6.12, 7.69, 40.55], [5.15, 5.55, 40.54], [2.05, 8.67, 40.55], [6.11, 3.37, 39.03], [4.19, 7.72, 39.02], [3.0, 4.59, 38.87], [1.08, 6.52, 38.86], [2.98, 6.5, 37.36], [1.05, 4.59, 37.31], [5.11, 5.53, 37.36], [2.1, 8.68, 37.34], [0.96, 6.54, 35.81], [3.03, 4.66, 35.66], [4.07, 7.5, 35.59], [5.97, 3.56, 35.62], [4.15, 3.34, 33.94], [5.95, 7.89, 34.24], [4.65, 5.78, 33.33], [1.95, 8.82, 34.07], [3.44, 9.49, 31.93], [1.0, 6.46, 32.94]], "relaxed_positions_A": [[3.21, 9.41, 6.79], [5.44, 9.4, 7.33], [0.76, 6.2, 7.71], [5.36, 0.11, 7.76], [5.36, 6.15, 7.76], [0.77, 0.06, 7.71], [6.12, 7.67, 8.08], [0.01, 1.44, 8.23], [0.01, 4.82, 8.23], [6.13, 11.13, 8.08], [3.09, 4.23, 9.06], [3.09, 8.17, 8.82], [3.09, 2.03, 9.05], [3.09, 10.62, 8.86], [1.45, 5.33, 9.02], [4.72, 7.08, 9.05], [1.45, 0.93, 9.02], [4.72, 11.73, 9.05], [4.76, 5.24, 9.07], [1.4, 7.18, 8.98], [4.76, 1.02, 9.07], [1.4, 11.62, 8.98], [0.02, 4.8, 9.99], [6.17, 11.15, 9.92], [6.17, 7.66, 9.92], [0.02, 1.46, 9.99], [5.24, 6.22, 10.49], [0.97, 12.53, 10.47], [0.97, 6.28, 10.47], [5.25, 0.05, 10.5], [0.42, 3.13, 11.04], [5.81, 9.4, 10.94], [2.73, 3.13, 11.31], [3.49, 9.41, 11.2], [4.06, 0.02, 11.74], [2.14, 6.29, 11.73], [2.14, 12.52, 11.73], [4.06, 6.25, 11.74], [3.08, 1.41, 12.29], [3.12, 7.69, 12.26], [3.12, 11.12, 12.27], [3.08, 4.86, 12.29], [0.02, 10.6, 13.19], [6.18, 1.94, 13.19], [0.02, 8.21, 13.19], [6.18, 4.33, 13.19], [4.52, 11.67, 13.19], [1.68, 0.87, 13.19], [4.52, 7.14, 13.19], [1.68, 5.4, 13.19], [1.71, 11.61, 13.19], [4.49, 0.93, 13.19], [1.71, 7.21, 13.19], [4.49, 5.34, 13.19], [3.12, 11.13, 14.12], [3.08, 4.86, 14.12], [3.08, 1.41, 14.12], [3.12, 7.69, 14.12], [2.14, 12.52, 14.66], [4.06, 6.25, 14.66], [4.06, 0.02, 14.66], [2.14, 6.29, 14.66], [3.49, 9.41, 15.13], [2.71, 3.14, 15.13], [5.81, 9.41, 15.43], [0.39, 3.14, 15.43], [0.96, 6.29, 15.91], [5.24, 0.02, 15.91], [5.24, 6.25, 15.91], [0.96, 12.52, 15.91], [6.18, 7.69, 16.44], [0.02, 1.41, 16.44], [0.02, 4.86, 16.44], [6.18, 11.13, 16.44], [3.12, 4.33, 17.37], [3.08, 8.21, 17.37], [3.12, 1.94, 17.37], [3.08, 10.6, 17.37], [1.42, 5.4, 17.37], [4.78, 7.14, 17.37], [1.42, 0.87, 17.37], [4.78, 11.67, 17.37], [4.81, 5.34, 17.37], [1.39, 7.21, 17.37], [4.81, 0.93, 17.37], [1.39, 11.61, 17.37], [0.02, 4.86, 18.3], [6.18, 11.13, 18.3], [6.18, 7.69, 18.3], [0.02, 1.41, 18.3], [5.24, 6.25, 18.83], [0.96, 12.52, 18.83], [0.96, 6.29, 18.83], [5.24, 0.02, 18.83], [0.39, 3.14, 19.31], [5.81, 9.41, 19.31], [2.71, 3.14, 19.61], [3.49, 9.41, 19.61], [4.06, 0.02, 20.08], [2.14, 6.29, 20.08], [2.14, 12.52, 20.08], [4.06, 6.25, 20.08], [3.08, 1.41, 20.62], [3.12, 7.69, 20.62], [3.12, 11.13, 20.62], [3.08, 4.86, 20.62], [0.02, 10.6, 21.55], [6.18, 1.94, 21.55], [0.02, 8.21, 21.55], [6.18, 4.33, 21.55], [4.52, 11.67, 21.55], [1.68, 0.87, 21.55], [4.52, 7.14, 21.55], [1.68, 5.4, 21.55], [1.71, 11.61, 21.55], [4.49, 0.93, 21.55], [1.71, 7.21, 21.55], [4.49, 5.34, 21.55], [3.12, 11.13, 22.47], [3.08, 4.86, 22.47], [3.08, 1.41, 22.47], [3.12, 7.69, 22.47], [2.14, 12.52, 23.01], [4.06, 6.25, 23.01], [4.06, 0.02, 23.01], [2.14, 6.29, 23.01], [3.49, 9.41, 23.48], [2.71, 3.14, 23.48], [5.81, 9.41, 23.79], [0.39, 3.14, 23.79], [0.96, 6.29, 24.26], [5.24, 0.02, 24.26], [5.24, 6.25, 24.26], [0.96, 12.52, 24.26], [6.18, 7.69, 24.8], [0.02, 1.41, 24.8], [0.02, 4.86, 24.8], [6.18, 11.13, 24.8], [3.12, 4.33, 25.72], [3.08, 8.21, 25.72], [3.12, 1.94, 25.72], [3.08, 10.6, 25.72], [1.42, 5.4, 25.72], [4.78, 7.14, 25.72], [1.42, 0.87, 25.72], [4.78, 11.67, 25.72], [4.81, 5.34, 25.72], [1.39, 7.21, 25.72], [4.81, 0.93, 25.72], [1.39, 11.61, 25.72], [0.01, 4.85, 26.65], [6.18, 11.13, 26.65], [6.18, 7.68, 26.65], [0.02, 1.42, 26.63], [5.24, 6.25, 27.19], [0.96, 12.53, 27.18], [0.96, 6.29, 27.18], [5.25, 0.03, 27.18], [0.38, 3.13, 27.64], [5.8, 9.41, 27.66], [2.7, 3.14, 27.96], [3.48, 9.41, 27.97], [4.08, 0.04, 28.44], [2.12, 6.28, 28.45], [2.14, 12.56, 28.44], [4.08, 6.26, 28.46], [3.11, 1.43, 28.97], [3.1, 7.68, 28.99], [3.12, 11.16, 28.95], [3.08, 4.86, 28.96], [0.02, 10.62, 30.03], [6.19, 2.0, 29.82], [-0.01, 8.25, 29.9], [-0.02, 4.32, 30.21], [4.53, 11.69, 29.91], [1.68, 0.92, 29.91], [4.51, 7.15, 29.95], [1.65, 5.37, 29.9], [1.71, 11.65, 29.88], [4.53, 0.94, 29.92], [1.67, 7.19, 29.91], [4.5, 5.35, 29.94], [3.12, 11.13, 30.74], [3.06, 4.81, 30.76], [3.1, 1.46, 30.8], [3.09, 7.67, 30.81], [2.24, -0.01, 31.31], [3.94, 6.24, 31.35], [3.97, 0.02, 31.34], [2.21, 6.24, 31.32], [3.33, 3.18, 31.83], [5.9, 3.48, 32.54], [3.12, 11.58, 54.34], [4.04, 1.48, 54.45], [4.03, 9.8, 53.18], [5.93, 1.59, 53.04], [5.5, 11.83, 53.31], [1.83, 2.57, 53.36], [5.99, 9.78, 51.65], [4.06, 1.54, 51.59], [2.88, 10.95, 51.48], [1.0, 0.39, 51.49], [2.89, 0.38, 49.94], [0.96, 10.95, 49.94], [5.02, 11.92, 49.98], [1.91, 2.53, 49.97], [0.96, 0.36, 48.43], [2.88, 10.97, 48.42], [4.07, 1.56, 48.26], [5.98, 9.76, 48.26], [4.05, 9.79, 46.74], [5.99, 1.53, 46.75], [5.02, 11.93, 46.74], [1.92, 2.51, 46.75], [5.98, 9.76, 45.23], [4.06, 1.56, 45.22], [2.87, 10.97, 45.07], [0.95, 0.36, 45.06], [2.89, 0.38, 43.55], [0.95, 10.94, 43.55], [5.02, 11.93, 43.55], [1.92, 2.53, 43.55], [0.96, 0.36, 42.04], [2.88, 10.97, 42.03], [4.07, 1.56, 41.87], [5.98, 9.76, 41.86], [4.05, 9.79, 40.35], [5.99, 1.53, 40.35], [5.02, 11.93, 40.35], [1.92, 2.51, 40.35], [5.98, 9.76, 38.84], [4.06, 1.56, 38.83], [2.87, 10.97, 38.67], [0.95, 0.36, 38.66], [2.87, 0.37, 37.15], [0.96, 10.97, 37.16], [5.01, 11.99, 37.14], [1.96, 2.54, 37.1], [0.91, 0.38, 35.65], [2.95, 11.01, 35.59], [3.98, 1.4, 35.34], [5.92, 9.84, 35.61], [4.17, 9.59, 34.05], [5.92, 1.67, 33.99], [5.98, 9.73, 32.41], [1.87, 2.57, 33.87], [4.6, -0.59, 33.33], [0.86, 0.05, 32.79], [3.12, 5.31, 54.34], [4.04, 7.75, 54.45], [4.03, 3.53, 53.18], [5.93, 7.86, 53.04], [5.5, 5.56, 53.31], [1.83, 8.85, 53.36], [5.99, 3.51, 51.65], [4.06, 7.81, 51.59], [2.88, 4.68, 51.48], [1.0, 6.66, 51.49], [2.89, 6.65, 49.94], [0.96, 4.68, 49.94], [5.02, 5.65, 49.98], [1.91, 8.8, 49.97], [0.96, 6.63, 48.43], [2.88, 4.7, 48.42], [4.07, 7.83, 48.26], [5.98, 3.49, 48.26], [4.05, 3.52, 46.74], [5.99, 7.8, 46.75], [5.02, 5.66, 46.74], [1.92, 8.78, 46.75], [5.98, 3.49, 45.23], [4.06, 7.84, 45.22], [2.87, 4.7, 45.07], [0.95, 6.63, 45.06], [2.89, 6.65, 43.55], [0.95, 4.67, 43.55], [5.02, 5.66, 43.55], [1.92, 8.8, 43.55], [0.96, 6.63, 42.04], [2.88, 4.7, 42.03], [4.07, 7.83, 41.87], [5.98, 3.49, 41.86], [4.05, 3.52, 40.35], [5.99, 7.8, 40.35], [5.02, 5.66, 40.35], [1.92, 8.78, 40.35], [5.98, 3.49, 38.84], [4.06, 7.84, 38.83], [2.87, 4.7, 38.67], [0.95, 6.63, 38.66], [2.86, 6.62, 37.18], [0.93, 4.68, 37.13], [4.99, 5.64, 37.18], [1.97, 8.81, 37.15], [0.89, 6.64, 35.68], [2.89, 4.73, 35.53], [3.99, 7.6, 35.43], [5.9, 3.59, 35.51], [4.07, 3.38, 33.92], [5.9, 7.98, 34.08], [4.59, 5.76, 33.32], [1.91, 8.89, 34.0], [3.26, 9.43, 31.84], [0.88, 6.46, 32.83]], "largest_force_eV_per_A": 0.034}, "notes_on_the_results": {"warnings": ["SiB₃'s bare levels, and so the dipole, are those of its partly filled plane, and may be far from a real surface's. So may the line-up, where the crystals hardly bond.", "FeGa₃'s bare levels, and so the dipole, are those of its partly filled plane, and may be far from a real surface's. So may the line-up, where the crystals hardly bond.", "The joined cell has rearranged, moving an atom of Ga in FeGa₃ by 2.9 Å, and another search could end elsewhere.", "The comparison with measurements ranked the pairs of endings by their works of separation less the learned potential's costs of cutting their faces, and wasn't repeated with this ranking.", "The comparison with measurements had no search of the whole zone, and took every spin–orbit shift from r²SCAN, so it doesn't test how the edges of SiB₃ are found here."]}, "run_times": ["structure search with the learned potential PET-MAD and D3 (304 atoms): 1,187 s on 16 vCPUs (AMD EPYC).", "r²SCAN+rVV10 potentials and edges of a bulk crystal in our DFT code, 2 runs (16 to 32 atoms): 7 to 14 s each on 16 vCPUs (AMD EPYC).", "HSE06 band edges of a bulk crystal in our DFT code (32 atoms): 16 s on 16 vCPUs (Intel Xeon).", "HSE06 band edges of a bulk crystal in our DFT code (16 atoms): 9 s on 60 vCPUs (AMD EPYC).", "r²SCAN+rVV10 relaxation of a slab in our DFT code, 8 runs (112 to 304 atoms): 269 to 4,229 s each on 16 vCPUs (AMD EPYC, Intel Xeon).", "r²SCAN+rVV10 single point of a slab in our DFT code, 7 runs (112 to 304 atoms): 66 to 1,146 s each on 16 vCPUs (Intel Xeon).", "r²SCAN+rVV10 single points of two or three slabs that differ in their far faces, for the ranking, in our DFT code, 2 runs (56 to 192 atoms): 126 to 142 s each on 16 vCPUs (Intel Xeon).", "HSE06 band edges of SiB₃, at listed points and over the zone, in our DFT code (32 atoms): 24 s on 16 vCPUs (AMD EPYC).", "HSE06 band edges of FeGa₃, at listed points and over the zone, in our DFT code (16 atoms): 20 s on 16 vCPUs (AMD EPYC)."]}